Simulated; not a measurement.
{"formula": "BaSi2P2", "space_group": "P4_2mc", "property": "elastic stiffness", "method": {"name": "r²SCAN, from the stresses under strains of about 1% with the atoms relaxed, at 0 K", "program": "dft", "known_error": "In our tests of r²SCAN on semiconductors and insulators without moments, the bulk modulus was typically 6% from the measured one (167 crystals), and the shear modulus 4%, mostly too high (57)."}, "notes": ["The constants are the independent ones, in Voigt's notation, with x along a and y in the plane of a and b.", "The first three moduli are a polycrystal's, as Hill's means of Reuss's and Voigt's bounds, and they give the sound speeds and the Debye temperature. The hydrostatic bulk modulus is a single crystal's, in the limit of zero pressure. The minimum conductivity is Cahill's estimate of what vibrations alone would carry in the same solid fully disordered, at high temperature, and isn't the crystal's.", "An elastically stable crystal can still have unstable vibrations."], "values": {"bulk_modulus_GPa": 62.2, "shear_modulus_GPa": 41.1, "young_modulus_GPa": 101, "poisson_ratio": 0.23, "elastically_stable": true, "elastic_constants_GPa": {"C11": 128, "C12": 20.8, "C13": 36.6, "C33": 116, "C44": 42.8, "C66": 30.9}, "density_g_per_cm3": 3.61, "hydrostatic_bulk_modulus_GPa": 62.2, "bulk_modulus_bounds_GPa": [62.2, 62.2], "shear_modulus_bounds_GPa": [40.5, 41.8], "universal_anisotropy_index": 0.16, "bulk_over_shear_modulus": 1.51, "young_moduli_along_x_y_z_GPa": [115, 115, 98.1], "linear_compressibilities_along_x_y_z_per_TPa": [5.47, 5.47, 5.16], "longitudinal_sound_speed_km_per_s": 5.7, "transverse_sound_speed_km_per_s": 3.38, "mean_sound_speed_km_per_s": 3.74, "debye_temperature_K": 389, "minimum_lattice_thermal_conductivity_W_per_m_K": 0.84}, "structure": {"cell": {"a": 7.509, "c": 8.347}, "sites": [["Ba", "2a", 0, 0, 0], ["Ba", "2c", 0, 0.5, 0.0302], ["Si", "4e", 0.1671, 0.5, 0.6136], ["Si", "4e", 0.3347, 0.5, 0.3704], ["P", "8f", 0.2382, 0.257, 0.7578]], "relaxed_in": "r²SCAN", "starting_structure": "a guess, made by putting other elements into another crystal's structure, and relaxing or resizing it with learned potentials"}, "ground_state": {"method": "r²SCAN", "program": "dft", "energy_above_hull_meV_per_atom": 0, "magnetic_order": "none"}, "notes_on_the_results": {"notes": ["The remaining notes are on the crystal's structure and ground state.", "At its size, the gap in r²SCAN is typically 20 to 40% too narrow, by our tests, and can be under half the real one."]}, "run_times": {"this_property": ["r²SCAN relaxation in a fixed cell for the elastic constants, 5 runs (20 atoms, 108 k-points): from 24 s (4 steps) to 52 s (5 steps) on 16 vCPUs (AMD EPYC), summing to 3.3 min."]}}